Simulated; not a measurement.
{"material": "Cmcm TiSi₂(010) on Fm-3m Mg₂Sn(111)", "family": "metals on semiconductors and insulators", "design": {"substrate": "Mg2Sn", "film": "TiSi2 Cmcm", "fit": 1}, "method": "One abrupt interface between two stoichiometric slabs in vacuum, at 0 K, with the film strained to the substrate. Indices are on the axes of each space group's standard setting. Each crystal was relaxed beforehand in r²SCAN+rVV10 in VASP. The learned potential PET-MAD ranked its faces and endings, and with D3 chose the arrangement, and but for magnetic metals and some other magnets set the film's thinning and inner displacements and each slab's far face, which DFT holds as they are. r²SCAN+rVV10 in our DFT code (PAW, 480 eV, dipole correction) relaxed up to 6 Å on each side of the interface, and the same atoms of each slab alone, for up to three pairs of endings. The values are those of the pair with the highest work of separation less the cost of its two cuts, which is the potential's less what the bare slabs gain in DFT. Band edges are those of the unstrained bulk crystals in HSE06, plus any spin–orbit shift from r²SCAN in VASP, lined up by the atoms' potentials in each slab's middle, and followed to the interface along any field there.", "check_against_measurements": {"summary": "The barriers were compared with published measurements on 249 pairs, whatever face was measured and with a pair's two barriers related by its measured gap, and were 0.45 eV off for electrons and 0.53 for holes (root mean square), with the largest misses on wide gaps. Their differences between two substrates under one metal beat predicting none, though for electrons only narrowly without the gaps of over 5 eV, but those between two metals on one substrate didn't: they were 0.44 eV off against 0.38, though 70% of those measured at 0.2 eV or more had the right sign. The works were compared with those of 62 pairs, mostly from liquid drops on ceramics or glass and then raised by 28% (the median by which the solid metals' calculated surface energies exceed their liquids' measured surface tensions), and were 0.76 J/m² too high on average, most of all on nitrides, SiC and diamond, and their differences were worse than predicting none (1.04 against 0.54 J/m²). The dipole is unchecked. Where two metals' barriers were calculated to differ by 0.65 eV or more, the measured difference was typically a third of that, so a ranking of metals is the calculation's, and may not hold in real contacts. The 25 electron barriers that were calculated at 0.6 eV or less, with 1.5 eV or more for holes, were 0.5 eV too low on average. About a fifth of the library was added after this comparison: most of its magnets, ordered alloys and semimetals, every crystal of over 24 atoms, and those with Pr, Nd or a noble gas. Eleven electron barriers with those metals, seven of them Cr's, were then 0.77 eV off, or 0.43 without Cr on BN, which was 2.2 eV too low. Three more were stopped unfinished.", "properties": {"electron barrier": {"bar": "missed, with an error in a change of substrate of 0.63 eV, against a bar of 0.40 and 1.31 for predicting no change", "least_change_taken_as_resolved": "0.65 eV"}, "hole barrier": {"bar": "missed, with an error in a change of substrate of 0.80 eV, against a bar of 0.40 and 1.71 for predicting no change", "least_change_taken_as_resolved": "0.8 eV"}}, "failed": {"a barrier's change between two metals on one substrate": "an error of 0.44 eV, against a bar of 0.40 and 0.38 for predicting no change", "work of separation": "an error in a change of 1.04 J/m², against a bar of 0.45 and 0.54 for predicting no change"}}, "known_limit": "Against measurements of liquid metals on crystals with a gap, this method's works of separation did worse than predicting no change. They are those of ideal, clean faces, and can be many times the measured ones, above all on diamond, SiC and nitrides. Our DFT code often warns that a k-mesh, which is shifted off Γ, lacks the crystal's symmetry. For 107 bulk crystals with that warning, the HSE06 gaps were within 0.1 eV of VASP's. Its effect on the slabs is untested.", "warnings": ["Nothing tests how far the two crystals would react in time, or whether this interface could be grown. Other faces, endings or oxygen contents can give very different values."], "caution": "Some of these results are doubtful; see the notes after them.", "substrate": {"formula": "Mg2Sn", "space_group": "Fm-3m", "lattice_lengths_A": [6.737, 6.737, 6.737], "face": "(111)", "cells_in_the_ending": 1, "outer_planes_before_relaxing": "Mg, Sn at 1.0 Å, Mg at 1.9 Å", "on_the_relaxed_bare_face": "each element's outermost atom lies at a depth of 0.0 Å for Mg and 0.6 Å for Sn", "hse06_gap_eV": 0.04, "r2scan_rvv10_gap_without_spin_orbit_coupling_eV": 0.2, "spin_orbit_coupling_included": true, "bare_ionisation_energy_eV": 3.21, "bare_electron_affinity_eV": 3.17}, "film": {"formula": "TiSi2", "space_group": "Cmcm", "lattice_lengths_A": [3.522, 13.501, 3.563], "face": "(010)", "cells_in_the_ending": 1, "outer_planes_before_relaxing": "Ti, Si at 0.6 Å, Si at 2.2 Å, Ti at 2.8 Å", "on_the_relaxed_bare_face": "each element's outermost atom lies at a depth of 0.0 Å for Si and 0.6 Å for Ti", "note": "The lattice lengths are the unstrained crystal's, and the bare levels the strained film's.", "bare_work_function_eV": 4.33}, "fit": "5 cells of TiSi₂(010) on 3 of Mg₂Sn(111), with [10-1] along [10-1], in 59.0 Å² and 114 atoms; the film is strained by −1.1% and −5.0% in the plane and +1.8% along its normal", "values": {"electron_barrier_eV": 0.05, "hole_barrier_eV": -0.01, "work_of_separation_J_per_m2": 1.34, "shortest_distance_across_A": 2.68, "interface_dipole_eV": 1.1}, "standard_errors": {"electron_barrier_eV": 0.2, "hole_barrier_eV": 0.2, "interface_dipole_eV": 0.2}, "definitions": {"electron_barrier_eV": "The substrate's conduction edge less the Fermi level.", "hole_barrier_eV": "The Fermi level less the substrate's valence edge.", "work_of_separation_J_per_m2": "The energy to part the interface into two relaxed slabs, with the film still strained.", "shortest_distance_across_A": "The shortest distance between an atom of the substrate and one of the film.", "interface_dipole_eV": "How far joining raises the film's levels against the substrate's, from where a common vacuum level puts them.", "standard_errors": "Rough allowances for tied endings, a field in a slab, charge in r²SCAN's bands or a semimetal's gap on the k-mesh. They aren't statistical, and leave out the method's own error."}, "search": ["the learned potential PET-MAD, with D3's dispersion, relaxed 30 placings of 3 pairs of endings, and has a work of separation of 1.60 J/m² for this one", "Mg₂Sn ends, before relaxing and in one cell of its face, in Mg, Sn at 1.0 Å, Mg at 1.9 Å", "TiSi₂ ends, before relaxing and in one cell of its face, in Ti, Si at 0.6 Å, Si at 2.2 Å, Ti at 2.8 Å"], "other_endings": ["in the same DFT with TiSi₂ ending in Si, Ti at 0.6 Å, Si₂ at 2.6 Å, which ranks 0.21 J/m² behind: electron barrier −0.13 eV, hole barrier 0.17 eV, dipole +1.24 eV and work of separation 1.07 J/m², with a bare work function of 4.29 eV for TiSi₂ and Si–Mg nearest across (its joined cell's furthest atom, of Si, moved 0.50 Å; less sure, for charge in r²SCAN's own bands and a negative barrier)", "in the same DFT with TiSi₂ ending in Si₂, Ti at 2.0 Å, Si at 2.6 Å, which ranks 0.36 J/m² behind: electron barrier 0.22 eV, hole barrier −0.18 eV, dipole +1.88 eV and work of separation 1.14 J/m², with a bare work function of 5.27 eV for TiSi₂ and Si–Mg nearest across (its joined cell's furthest atom, of Mg, moved 0.23 Å; less sure, for charge in r²SCAN's own bands and a negative barrier)"], "bonding": "shortest distance across 2.68 Å (Si–Mg, the film's atom first); contacts within 1.17 times their covalent radii and 0.7 Å of both atoms' shortest: Si–Mg 5.1 per nm² at 2.68–2.93 Å, Ti–Mg 11.9 per nm² at 2.77–3.36 Å, Ti–Sn 8.5 per nm² at 3.04–3.26 Å", "structure": {"cell_A": [[4.764, 0.0, 0.0], [-2.382, 12.377, 0.0], [0.0, 0.0, 48.0]], "symbols": "Mg Sn Mg Mg Sn Mg Mg Sn Mg Mg Sn Mg Mg Sn Mg Mg Sn Mg Mg Sn Mg Mg Sn Mg Mg Sn Mg Mg Sn Mg Mg Sn Mg Mg Sn Mg Mg Sn Mg Mg Sn Mg Mg Sn Mg Mg Sn Mg Mg Sn Mg Mg Sn Mg Si Si Ti Si Si Ti Si Si Ti Si Si Ti Si Si Ti Si Si Ti Si Si Ti Si Si Ti Si Si Ti Si Si Ti Si Si Ti Si Si Ti Si Si Ti Si Si Ti Si Si Ti Si Si Ti Si Si Ti Si Si Ti Si Si Ti Si Si Ti", "substrate_atoms": 54, "positions_from_the_learned_potential_A": [[-2.38, 12.38, 6.67], [2.38, 1.37, 7.32], [0.0, 2.75, 8.41], [2.39, 1.37, 10.29], [0.0, 2.75, 11.3], [0.0, 0.0, 12.27], [0.0, 2.75, 14.21], [0.0, 0.0, 15.19], [2.38, 1.38, 16.16], [0.0, 0.0, 18.1], [2.38, 1.38, 19.08], [0.0, 2.75, 20.05], [2.38, 1.38, 21.99], [-0.0, 2.75, 22.97], [0.03, 0.01, 23.82], [-0.08, 2.71, 25.86], [-2.24, 12.35, 26.62], [2.49, 1.11, 27.49], [2.38, 4.13, 6.67], [-0.0, 5.5, 7.32], [2.38, 6.87, 8.41], [0.0, 5.5, 10.29], [2.38, 6.88, 11.3], [2.38, 4.13, 12.27], [2.38, 6.88, 14.21], [2.38, 4.13, 15.19], [-0.0, 5.5, 16.16], [2.38, 4.13, 18.1], [-0.0, 5.5, 19.08], [2.38, 6.88, 20.05], [-0.0, 5.5, 21.99], [2.38, 6.88, 22.97], [2.35, 4.12, 24.04], [2.35, 6.89, 25.92], [2.16, 3.99, 27.09], [-0.27, 5.5, 27.47], [0.0, 8.25, 6.67], [2.38, 9.63, 7.32], [0.0, 11.0, 8.41], [2.39, 9.63, 10.29], [0.0, 11.0, 11.3], [0.0, 8.25, 12.27], [0.0, 11.0, 14.21], [0.0, 8.25, 15.19], [2.38, 9.63, 16.16], [0.0, 8.25, 18.1], [2.38, 9.63, 19.08], [0.0, 11.0, 20.05], [2.38, 9.63, 21.99], [-0.0, 11.0, 22.97], [-0.02, 8.25, 23.98], [0.14, 10.94, 25.76], [0.11, 8.3, 26.99], [2.63, 9.78, 27.59], [-0.35, 11.15, 41.33], [2.03, 11.15, 41.33], [3.22, 0.01, 39.27], [0.83, 9.91, 38.73], [4.41, 1.25, 37.1], [2.03, 11.15, 36.44], [3.19, 0.01, 34.46], [0.82, 9.92, 34.45], [-0.42, 11.15, 32.47], [1.94, 11.17, 31.76], [3.1, 0.01, 30.03], [-1.67, 12.35, 29.61], [2.03, 3.72, 41.33], [-0.36, 3.72, 41.33], [3.22, 4.96, 39.27], [3.22, 2.48, 38.73], [-0.36, 6.2, 37.1], [-0.36, 3.72, 36.44], [3.24, 4.96, 34.47], [3.21, 2.48, 34.46], [2.05, 3.72, 32.5], [-0.33, 3.72, 31.8], [3.39, 5.04, 30.07], [1.02, 4.9, 29.84], [4.41, 1.24, 41.33], [2.03, 1.25, 41.33], [0.84, 2.48, 39.27], [0.83, 0.01, 38.73], [2.03, 3.72, 37.1], [2.03, 1.25, 36.44], [0.83, 2.48, 34.46], [0.81, 0.01, 34.45], [4.37, 1.24, 32.48], [1.98, 1.23, 31.76], [0.81, 2.44, 30.06], [3.19, 2.59, 29.76], [2.03, 8.67, 41.33], [-0.36, 8.67, 41.33], [-1.55, 9.91, 39.27], [3.22, 7.44, 38.73], [-0.36, 11.15, 37.1], [-0.36, 8.67, 36.44], [-1.56, 9.91, 34.47], [3.24, 7.44, 34.46], [2.04, 8.68, 32.49], [-0.34, 8.65, 31.77], [-1.65, 9.89, 30.21], [0.71, 9.85, 29.7], [-0.35, 6.2, 41.33], [2.03, 6.2, 41.33], [0.84, 7.43, 39.27], [0.83, 4.96, 38.73], [2.03, 8.67, 37.1], [2.03, 6.2, 36.44], [0.86, 7.44, 34.48], [0.86, 4.96, 34.46], [-0.3, 6.21, 32.5], [2.11, 6.21, 31.8], [0.92, 7.39, 30.09], [3.32, 7.47, 29.61]], "relaxed_positions_A": [[-2.38, 12.38, 6.67], [2.38, 1.37, 7.32], [0.0, 2.75, 8.41], [2.39, 1.37, 10.29], [0.0, 2.75, 11.3], [0.0, 0.0, 12.27], [0.0, 2.75, 14.21], [0.0, 0.0, 15.19], [2.38, 1.38, 16.16], [0.0, 0.0, 18.1], [2.38, 1.38, 19.08], [0.0, 2.75, 20.05], [2.38, 1.38, 21.99], [0.0, 2.75, 22.97], [0.02, 0.0, 23.86], [-0.1, 2.77, 25.87], [-2.36, 12.37, 26.71], [2.35, 1.2, 27.47], [2.38, 4.13, 6.67], [-0.0, 5.5, 7.32], [2.38, 6.87, 8.41], [0.0, 5.5, 10.29], [2.38, 6.88, 11.3], [2.38, 4.13, 12.27], [2.38, 6.88, 14.21], [2.38, 4.13, 15.19], [0.0, 5.5, 16.16], [2.38, 4.13, 18.1], [0.0, 5.5, 19.08], [2.38, 6.88, 20.05], [0.0, 5.5, 21.99], [2.38, 6.88, 22.97], [2.35, 4.12, 24.02], [2.34, 6.9, 25.93], [2.18, 4.05, 27.09], [-0.25, 5.53, 27.54], [0.0, 8.25, 6.67], [2.38, 9.63, 7.32], [0.0, 11.0, 8.41], [2.39, 9.63, 10.29], [0.0, 11.0, 11.3], [0.0, 8.25, 12.27], [0.0, 11.0, 14.21], [0.0, 8.25, 15.19], [2.38, 9.63, 16.16], [0.0, 8.25, 18.1], [2.38, 9.63, 19.08], [0.0, 11.0, 20.05], [2.38, 9.63, 21.99], [0.0, 11.0, 22.97], [-0.02, 8.25, 23.98], [0.04, 10.96, 25.79], [0.06, 8.31, 27.0], [2.57, 9.75, 27.61], [-0.32, 11.13, 41.44], [2.06, 11.13, 41.43], [3.25, -0.01, 39.38], [0.87, 9.9, 38.84], [4.44, 1.23, 37.2], [2.06, 11.13, 36.55], [3.23, -0.01, 34.53], [0.85, 9.9, 34.52], [-0.37, 11.13, 32.53], [1.98, 11.17, 31.78], [3.15, -0.0, 30.02], [-1.61, 12.35, 29.66], [2.06, 3.7, 41.44], [-0.32, 3.71, 41.43], [3.25, 4.94, 39.38], [3.25, 2.47, 38.84], [-0.32, 6.18, 37.2], [-0.32, 3.71, 36.55], [3.27, 4.95, 34.54], [3.24, 2.47, 34.53], [2.07, 3.68, 32.56], [-0.31, 3.71, 31.82], [3.43, 5.01, 30.08], [1.05, 4.89, 29.89], [4.44, 1.23, 41.44], [2.06, 1.23, 41.43], [0.87, 2.47, 39.38], [0.87, -0.01, 38.84], [2.06, 3.71, 37.2], [2.06, 1.23, 36.55], [0.86, 2.47, 34.53], [0.85, -0.0, 34.52], [4.43, 1.24, 32.53], [2.04, 1.21, 31.77], [0.86, 2.43, 30.12], [3.24, 2.56, 29.76], [2.06, 8.66, 41.44], [-0.32, 8.66, 41.43], [-1.52, 9.9, 39.38], [3.25, 7.42, 38.84], [-0.32, 11.13, 37.2], [-0.32, 8.66, 36.55], [-1.53, 9.9, 34.54], [3.26, 7.42, 34.52], [2.06, 8.67, 32.53], [-0.33, 8.65, 31.82], [-1.6, 9.89, 30.22], [0.76, 9.86, 29.79], [-0.32, 6.18, 41.44], [2.06, 6.18, 41.43], [0.87, 7.42, 39.38], [0.87, 4.94, 38.84], [2.06, 8.66, 37.2], [2.06, 6.18, 36.55], [0.88, 7.42, 34.54], [0.88, 4.94, 34.53], [-0.27, 6.19, 32.54], [2.15, 6.17, 31.84], [0.94, 7.39, 30.2], [3.33, 7.45, 29.69]], "largest_force_eV_per_A": 0.037}, "notes_on_the_results": {"warnings": ["r²SCAN all but closes Mg₂Sn's gap, so its edges are less sure.", "The Fermi level has reached r²SCAN's own valence band, whose carriers hold it back, so the barriers are less sure. The edges are read just behind the relaxed atoms.", "A negative barrier's size isn't reliable, since the edges were corrected after the charge had settled, and the k-mesh misses the band's extremum. It means that there is little or no barrier, and that the other is about the gap.", "Alone, the slab of TiSi₂ has rearranged, moving an atom of Si by 1.3 Å. Its bare levels are that slab's, and the work is measured against it."]}, "run_times": ["structure search with the learned potential PET-MAD and D3 (114 atoms): 148 s on 16 vCPUs (AMD EPYC).", "r²SCAN+rVV10 potentials and edges of a bulk crystal in our DFT code (3 atoms): 4 s on 16 vCPUs (AMD EPYC).", "HSE06 band edges of a bulk crystal in our DFT code (3 atoms): 6 s on 16 vCPUs (AMD EPYC).", "r²SCAN+rVV10 relaxation of a slab in our DFT code, 7 runs (54 to 114 atoms): 26 to 720 s each on 16 vCPUs (AMD EPYC, Intel Xeon).", "r²SCAN+rVV10 single point of a slab in our DFT code, 7 runs (54 to 114 atoms): 51 to 407 s each on 16 vCPUs (AMD EPYC)."]}